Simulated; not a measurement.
{"material": "Pnma LaYO₃(100) on Pn-3m Cu₂O(110)", "family": "junctions of semiconductors and insulators", "design": {"substrate": "Cu2O", "film": "LaYO3", "fit": 1}, "method": "One abrupt interface between two stoichiometric slabs in vacuum, at 0 K, with the film strained to the substrate. Each crystal was relaxed beforehand in r²SCAN+rVV10 in VASP. The learned potential PET-MAD ranked its faces and endings, and with D3 chose the arrangement, and but for a ferromagnet set the film's thinning and inner displacements and each slab's far face, which DFT holds as they are. r²SCAN+rVV10 in our DFT code (PAW, 480 eV, dipole correction) relaxed up to 6 Å on each side of the interface, and the same atoms of each slab alone, for up to three pairs of endings. The values are those of the pair with the highest work of separation less what its two cuts cost in the potential. Band edges are those of the unstrained bulk crystals in HSE06, plus any spin–orbit shift from r²SCAN in VASP, lined up by the atoms' potentials in each slab's middle, and followed to the interface along any field there.", "check_against_measurements": {"summary": "The valence offsets were compared with published measurements on 103 pairs, whatever face was measured, and the conduction offsets on 40, many of them derived from measured gaps. They were 0.91 and 0.93 eV off (root mean square). Half of the valence offsets were within 0.38 eV, but 19 missed by over 1 eV, and the worst by 3.9 eV. Sorted afterwards, those with a face that is said to be made neutral by a partly filled plane, or with a warning of a field, did no better than predicting no change, and those with a gap of over 6 eV were about 1.2 eV off. The work and the dipole are unchecked. About a fifth of the library was added after this comparison: most of its magnets, ordered alloys and semimetals, every crystal of over 24 atoms, and those with Pr, Nd or a noble gas.", "properties": {"valence offset": {"bar": "missed, with a mean error in a change of 0.92 eV, against a bar of 0.35 and 1.76 for predicting no change", "least_change_taken_as_resolved": "0.95 eV"}, "conduction offset": {"bar": "missed, with a mean error in a change of 0.70 eV, against a bar of 0.35 and 1.42 for predicting no change", "least_change_taken_as_resolved": "0.95 eV"}}}, "known_limit": "An outer plane is only partly filled on Cu₂O(110) (which keeps Cu of a plane of Cu₂). Such a face's bare levels may be far from a real surface's, and so may the line-up where the crystals hardly bond. The comparison with measurements didn't count these among its partly filled polar planes.", "warnings": ["Nothing tests whether the two crystals would react, or whether this interface could be grown. Other faces, endings or oxygen contents can give very different values."], "substrate": {"formula": "Cu2O", "space_group": "Pn-3m", "lattice_lengths_A": [4.24, 4.24, 4.24], "face": "(110)", "cells_in_the_ending": 1, "outer_planes_before_relaxing": "Cu, Cu₂O₂ at 1.5 Å, Cu₂ at 3.0 Å", "hse06_gap_eV": 1.95, "spin_orbit_coupling_included": true, "bare_ionisation_energy_eV": 5.39, "bare_electron_affinity_eV": 3.44}, "film": {"formula": "LaYO3", "space_group": "Pnma", "lattice_lengths_A": [6.075, 8.487, 5.868], "face": "(100)", "cells_in_the_ending": 1, "outer_planes_before_relaxing": "O₂, LaO at 0.8 Å, Y₂ at 1.2 Å, LaO at 1.5 Å", "hse06_gap_eV": 6.36, "spin_orbit_coupling_included": true, "bare_ionisation_energy_eV": 6.52, "bare_electron_affinity_eV": 0.17}, "fit": "1 cell of LaYO₃(100) on 2 of Cu₂O(110), with [001] along [1-10], in 50.8 Å² and 156 atoms; the film is strained by +2.2% and −0.1% in the plane and −0.8% along its normal", "values": {"valence_offset_eV": -2.21, "conduction_offset_eV": 2.2, "work_of_separation_J_per_m2": 1.54, "shortest_distance_across_A": 1.79, "interface_dipole_eV": -1.08, "alignment": "straddling (type I), with the lower conduction edge in Cu₂O and the higher valence edge in Cu₂O"}, "standard_errors": {}, "definitions": {"valence_offset_eV": "The film's valence edge less the substrate's.", "conduction_offset_eV": "The film's conduction edge less the substrate's.", "work_of_separation_J_per_m2": "The energy to part the interface into two relaxed slabs, with the film still strained.", "shortest_distance_across_A": "The shortest distance between an atom of the substrate and one of the film.", "interface_dipole_eV": "How far joining raises the film's levels against the substrate's, from where a common vacuum level puts them."}, "search": ["the learned potential PET-MAD, with D3's dispersion, relaxed 32 placings, and has a work of separation of 1.63 J/m² for this one", "Cu₂O ends, before relaxing and in one cell of its face, in Cu, Cu₂O₂ at 1.5 Å, Cu₂ at 3.0 Å", "LaYO₃ ends, before relaxing and in one cell of its face, in O₂, LaO at 0.8 Å, Y₂ at 1.2 Å, LaO at 1.5 Å"], "other_endings": [], "bonding": "shortest distance across 1.79 Å (O–Cu, the film's atom first); contacts within 1.17 times their covalent radii and 0.7 Å of both atoms' shortest: O–Cu 3.9 per nm² at 1.79–1.81 Å, Y–O 3.9 per nm² at 2.41–2.42 Å", "structure": {"cell_A": [[0.0, 5.996, 0.0], [-8.48, 0.0, 0.0], [0.0, 0.0, 53.76]], "symbols": "Cu Cu Cu O O Cu Cu Cu Cu O O Cu Cu Cu Cu O O Cu Cu Cu Cu O O Cu Cu Cu Cu O O Cu Cu Cu Cu O O Cu Cu Cu Cu O O Cu Cu Cu Cu O O Cu Cu Cu Cu O O Cu Cu Cu Cu O O Cu Cu Cu Cu O O Cu Cu Cu Cu O O Cu Cu Cu Cu O O Cu Cu Cu Cu O O Cu Cu Cu Cu O O Cu Cu Cu Cu O O Cu O O O La Y Y La O O O O O O La Y Y La O O O O O O La Y Y La O O O O O O La Y Y La O O O O O O La Y Y La O O O O O O La Y Y La O O O", "substrate_atoms": 96, "positions_from_the_learned_potential_A": [[-2.42, 3.0, 6.68], [-0.88, 4.6, 7.49], [-0.88, 1.41, 7.49], [-4.19, 3.0, 7.33], [-1.99, 0.0, 7.36], [-3.1, 0.0, 8.81], [-3.32, 3.0, 9.0], [-1.0, 1.52, 10.35], [-1.0, 4.49, 10.35], [-4.19, 0.01, 10.31], [-2.09, 3.0, 10.38], [-3.18, 3.0, 11.83], [-3.18, 0.0, 11.83], [-1.06, 4.5, 13.33], [-1.06, 1.5, 13.33], [-4.24, 3.0, 13.33], [-2.12, 0.0, 13.33], [-3.18, 0.0, 14.83], [-3.18, 3.0, 14.83], [-1.06, 1.5, 16.33], [-1.06, 4.5, 16.33], [-4.24, 0.0, 16.33], [-2.12, 3.0, 16.33], [-3.18, 3.0, 17.83], [-3.18, 0.0, 17.83], [-1.06, 4.5, 19.33], [-1.06, 1.5, 19.33], [-4.24, 3.0, 19.33], [-2.12, 0.0, 19.33], [-3.18, 0.0, 20.82], [-3.18, 3.0, 20.82], [-1.06, 1.5, 22.32], [-1.06, 4.5, 22.32], [-4.24, 0.0, 22.32], [-2.12, 3.0, 22.32], [-3.18, 3.0, 23.82], [-3.18, 0.0, 23.82], [-0.94, 4.5, 25.23], [-0.94, 1.52, 25.21], [-4.11, 3.01, 25.42], [-1.98, 0.02, 25.2], [-3.31, 0.04, 26.46], [-3.33, 2.94, 27.13], [-1.39, 1.46, 28.14], [-1.33, 4.35, 28.08], [-4.68, 5.94, 27.68], [-2.34, 2.92, 28.74], [-3.37, 5.78, 28.95], [-6.66, 3.0, 6.68], [-5.12, 4.6, 7.49], [-5.12, 1.41, 7.49], [-8.43, 3.0, 7.33], [-6.23, 0.0, 7.36], [-7.34, 0.0, 8.81], [-7.56, 3.0, 9.0], [-5.24, 1.52, 10.35], [-5.24, 4.49, 10.35], [-8.43, 0.01, 10.31], [-6.33, 3.0, 10.38], [-7.42, 3.0, 11.83], [-7.42, 0.0, 11.83], [-5.3, 4.5, 13.33], [-5.3, 1.5, 13.33], [0.0, 3.0, 13.33], [-6.36, 0.0, 13.33], [-7.42, 0.0, 14.83], [-7.42, 3.0, 14.83], [-5.3, 1.5, 16.33], [-5.3, 4.5, 16.33], [0.0, 0.0, 16.33], [-6.36, 3.0, 16.33], [-7.42, 3.0, 17.83], [-7.42, 0.0, 17.83], [-5.3, 4.5, 19.33], [-5.3, 1.5, 19.33], [0.0, 3.0, 19.33], [-6.36, 0.0, 19.33], [-7.42, 0.0, 20.82], [-7.42, 3.0, 20.82], [-5.3, 1.5, 22.32], [-5.3, 4.5, 22.32], [0.0, 0.0, 22.32], [-6.36, 3.0, 22.32], [-7.42, 3.0, 23.82], [-7.42, 0.0, 23.82], [-5.18, 4.49, 25.22], [-5.18, 1.53, 25.22], [-8.36, 3.01, 25.41], [-6.23, 0.01, 25.2], [-7.57, 0.03, 26.47], [-7.59, 2.95, 27.11], [-5.64, 1.49, 28.08], [-5.58, 4.32, 28.01], [-0.4, 5.94, 27.78], [-6.61, 2.93, 28.71], [-7.46, 5.81, 28.94], [-6.92, 2.55, 47.08], [-2.4, 2.55, 47.08], [-0.42, 5.66, 46.65], [-4.66, 3.25, 46.41], [-2.44, 0.52, 46.25], [-6.88, 0.52, 46.24], [-0.42, 3.43, 46.18], [-4.66, 0.98, 46.03], [-6.16, 4.63, 45.11], [-3.17, 4.63, 45.11], [-7.32, 1.42, 44.37], [-2.02, 1.41, 44.36], [-0.42, 4.1, 43.72], [-4.66, 0.19, 43.62], [-2.53, 3.35, 43.32], [-6.79, 3.35, 43.32], [-0.43, 0.4, 42.97], [-4.66, 2.59, 43.05], [-6.18, 5.13, 42.11], [-3.13, 5.15, 42.12], [-7.38, 2.15, 41.45], [-1.94, 2.14, 41.45], [-0.42, 5.53, 40.64], [-4.66, 3.41, 40.56], [-2.54, 0.32, 40.28], [-6.78, 0.31, 40.28], [-0.41, 3.22, 40.0], [-4.66, 1.1, 39.92], [-6.19, 4.47, 39.11], [-3.14, 4.49, 39.1], [-7.37, 1.49, 38.44], [-1.94, 1.48, 38.43], [-0.42, 4.1, 37.63], [-4.65, 0.23, 37.55], [-2.54, 3.32, 37.26], [-6.78, 3.32, 37.27], [-0.42, 0.41, 36.98], [-4.66, 2.53, 36.91], [-6.18, 5.13, 36.09], [-3.13, 5.15, 36.1], [-7.38, 2.15, 35.42], [-1.94, 2.14, 35.43], [-0.42, 5.6, 34.33], [-4.65, 3.4, 34.42], [-2.56, 0.33, 34.29], [-6.76, 0.34, 34.29], [-0.43, 3.17, 33.89], [-4.66, 1.07, 33.96], [-6.19, 4.52, 33.03], [-3.07, 4.48, 33.08], [-7.32, 1.63, 32.47], [-1.97, 1.65, 32.5], [-0.4, 3.87, 31.53], [-4.69, 0.32, 31.65], [-2.6, 3.35, 31.11], [-6.7, 3.36, 31.09], [-0.44, 0.18, 31.46], [-4.65, 2.57, 31.19], [-6.58, 5.53, 30.48], [-2.64, 5.55, 30.57]], "relaxed_positions_A": [[-2.42, 3.0, 6.68], [-0.88, 4.6, 7.49], [-0.88, 1.41, 7.49], [-4.19, 3.0, 7.33], [-1.99, 0.0, 7.36], [-3.1, 0.0, 8.81], [-3.32, 3.0, 9.0], [-1.0, 1.52, 10.35], [-1.0, 4.49, 10.35], [-4.19, 0.01, 10.31], [-2.09, 3.0, 10.38], [-3.18, 3.0, 11.83], [-3.18, 0.0, 11.83], [-1.06, 4.5, 13.33], [-1.06, 1.5, 13.33], [-4.24, 3.0, 13.33], [-2.12, 0.0, 13.33], [-3.18, 0.0, 14.83], [-3.18, 3.0, 14.83], [-1.06, 1.5, 16.33], [-1.06, 4.5, 16.33], [-4.24, 0.0, 16.33], [-2.12, 3.0, 16.33], [-3.18, 3.0, 17.83], [-3.18, 0.0, 17.83], [-1.06, 4.5, 19.33], [-1.06, 1.5, 19.33], [-4.24, 3.0, 19.33], [-2.12, 0.0, 19.33], [-3.18, 0.0, 20.82], [-3.18, 3.0, 20.82], [-1.06, 1.5, 22.32], [-1.06, 4.5, 22.32], [-4.24, 0.0, 22.32], [-2.12, 3.0, 22.32], [-3.18, 3.0, 23.82], [-3.18, 0.0, 23.82], [-0.93, 4.48, 25.25], [-0.93, 1.53, 25.24], [-4.08, 3.0, 25.45], [-1.96, 0.01, 25.18], [-3.27, 0.02, 26.46], [-3.29, 2.96, 27.15], [-1.35, 1.47, 28.19], [-1.31, 4.37, 28.1], [-4.67, 5.96, 27.65], [-2.3, 2.93, 28.77], [-3.4, 5.77, 28.95], [-6.66, 3.0, 6.68], [-5.12, 4.6, 7.49], [-5.12, 1.41, 7.49], [-8.43, 3.0, 7.33], [-6.23, 0.0, 7.36], [-7.34, 0.0, 8.81], [-7.56, 3.0, 9.0], [-5.24, 1.52, 10.35], [-5.24, 4.49, 10.35], [-8.43, 0.01, 10.31], [-6.33, 3.0, 10.38], [-7.42, 3.0, 11.83], [-7.42, 0.0, 11.83], [-5.3, 4.5, 13.33], [-5.3, 1.5, 13.33], [0.0, 3.0, 13.33], [-6.36, 0.0, 13.33], [-7.42, 0.0, 14.83], [-7.42, 3.0, 14.83], [-5.3, 1.5, 16.33], [-5.3, 4.5, 16.33], [0.0, 0.0, 16.33], [-6.36, 3.0, 16.33], [-7.42, 3.0, 17.83], [-7.42, 0.0, 17.83], [-5.3, 4.5, 19.33], [-5.3, 1.5, 19.33], [0.0, 3.0, 19.33], [-6.36, 0.0, 19.33], [-7.42, 0.0, 20.82], [-7.42, 3.0, 20.82], [-5.3, 1.5, 22.32], [-5.3, 4.5, 22.32], [0.0, 0.0, 22.32], [-6.36, 3.0, 22.32], [-7.42, 3.0, 23.82], [-7.42, 0.0, 23.82], [-5.17, 4.47, 25.24], [-5.17, 1.53, 25.24], [-8.33, 3.01, 25.43], [-6.21, 0.01, 25.18], [-7.52, 0.03, 26.47], [-7.55, 2.97, 27.13], [-5.61, 1.49, 28.12], [-5.56, 4.34, 28.04], [-0.38, 5.96, 27.75], [-6.59, 2.94, 28.74], [-7.48, 5.81, 28.96], [-6.92, 2.54, 47.12], [-2.4, 2.53, 47.12], [-0.42, 5.65, 46.68], [-4.66, 3.24, 46.45], [-2.44, 0.51, 46.28], [-6.89, 0.5, 46.28], [-0.42, 3.42, 46.22], [-4.66, 0.97, 46.06], [-6.16, 4.62, 45.14], [-3.17, 4.62, 45.14], [-7.33, 1.41, 44.4], [-2.02, 1.4, 44.4], [-0.43, 4.09, 43.76], [-4.66, 0.18, 43.66], [-2.53, 3.34, 43.35], [-6.8, 3.34, 43.35], [-0.43, 0.39, 43.01], [-4.66, 2.57, 43.09], [-6.18, 5.12, 42.15], [-3.13, 5.14, 42.16], [-7.38, 2.14, 41.49], [-1.95, 2.13, 41.49], [-0.42, 5.51, 40.68], [-4.66, 3.4, 40.59], [-2.54, 0.3, 40.31], [-6.78, 0.3, 40.31], [-0.42, 3.21, 40.04], [-4.66, 1.09, 39.95], [-6.19, 4.46, 39.15], [-3.14, 4.48, 39.14], [-7.37, 1.48, 38.48], [-1.94, 1.46, 38.47], [-0.42, 4.09, 37.66], [-4.65, 0.22, 37.58], [-2.54, 3.3, 37.3], [-6.78, 3.3, 37.3], [-0.42, 0.4, 37.02], [-4.66, 2.52, 36.94], [-6.18, 5.12, 36.12], [-3.13, 5.14, 36.13], [-7.38, 2.14, 35.46], [-1.95, 2.13, 35.46], [-0.42, 5.58, 34.37], [-4.66, 3.39, 34.44], [-2.57, 0.32, 34.33], [-6.76, 0.32, 34.33], [-0.43, 3.16, 33.92], [-4.67, 1.06, 34.0], [-6.22, 4.51, 33.07], [-3.07, 4.49, 33.09], [-7.31, 1.61, 32.51], [-1.99, 1.63, 32.53], [-0.41, 3.85, 31.55], [-4.69, 0.31, 31.68], [-2.6, 3.34, 31.12], [-6.71, 3.34, 31.11], [-0.45, 0.17, 31.5], [-4.65, 2.57, 31.24], [-6.59, 5.52, 30.5], [-2.66, 5.53, 30.57]], "largest_force_eV_per_A": 0.055}, "run_times": ["structure search with the learned potential PET-MAD and D3 (156 atoms): 313 s on 16 vCPUs (AMD EPYC).", "r²SCAN+rVV10 potentials and edges of a bulk crystal in our DFT code, 2 runs (6 to 20 atoms): 6 to 8 s each on 16 vCPUs (AMD EPYC).", "HSE06 band edges of a bulk crystal in our DFT code (6 atoms): 9 s on 16 vCPUs (AMD EPYC).", "HSE06 band edges of a bulk crystal in our DFT code (20 atoms): 29 s on 60 vCPUs (AMD EPYC).", "r²SCAN+rVV10 relaxation of a slab in our DFT code, 3 runs (60 to 156 atoms): 40 to 1,273 s each on 16 vCPUs (AMD EPYC).", "r²SCAN+rVV10 single point of a slab in our DFT code, 3 runs (60 to 156 atoms): 36 to 1,183 s each on 16 vCPUs (AMD EPYC, Intel Xeon)."]}